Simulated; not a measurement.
{"formula": "MnAlCm3S7", "space_group": "P6_3", "property": "Bader charges", "method": {"name": "r²SCAN, with Bader's analysis of the density", "program": "our DFT code", "known_error": "In our tests on over 100 crystals, our DFT code's and VASP's mean charges of an element differed by 0.01 e in the median, and by about 0.3 e at most, in perchlorates, where our DFT code's match a calculation with all the electrons."}, "notes": ["Sites are numbered by element in the order of the structure's list, and are given only where an element's atoms differ by 0.05 e or more.", "A Bader charge is not an oxidation state: in a salt it's usually smaller, and in an alloy it also counts how the atoms share the space.", "Our own script averages the atoms' charges, and gives any maximum of the density on a bond between two like atoms of a non-metal or metalloid to those atoms.", "The values leave out spin–orbit coupling.", "The remaining notes are on the crystal's structure and ground state.", "Nearly all the compounds of Cm from which the hull is built are copies of like elements' compounds, so a missing competing phase is likelier than usual.", "r²SCAN can choose the wrong magnetic order, or give one to a crystal that really has none."], "caution": "The crystal's structure or ground state is in some doubt; see the notes after the results.", "values": {"mean_charges_e": {"Mn": 1.21, "Al": 2.35, "Cm": 1.89, "S": -1.32}, "charges_of_unlike_sites_e": {"S1": -1.38, "S2": -1.37, "S3": -1.25}, "mean_basin_volumes_Å3": {"Mn": 10.7, "Al": 5.0, "Cm": 19.3, "S": 26.5}}, "structure": {"cell": {"a": 9.846, "c": 6.174}, "sites": [["Mn", "2a", 0, 0, 0], ["Al", "2b", "1/3", "2/3", 0.108], ["Cm", "6c", 0.1508, 0.3785, 0.6855], ["S", "2b", "1/3", "2/3", 0.4693], ["S", "6c", 0.0949, 0.5732, 0.9577], ["S", "6c", 0.1, 0.2392, 0.2637]], "relaxed_in": "r²SCAN", "starting_structure": "a guess, made by putting other elements into another crystal's structure, with its cell estimated from like compounds, by learned potentials and a fit to DFT's volumes"}, "ground_state": {"method": "r²SCAN", "program": "our DFT code", "energy_above_hull_meV_per_atom": 0, "magnetic_order": "antiferromagnetic"}, "notes_on_the_results": {"notes": ["The remaining notes are on the crystal's structure and ground state.", "Without a U, the gap in r²SCAN of a compound with moments on an open d shell can be several times too narrow."]}, "run_times": {"this_property": ["Our DFT code, r²SCAN single point with Bader charges (48 atoms, 40 k-points, spin-polarised): 5.1 min on 16 vCPUs (Intel Xeon)."]}}